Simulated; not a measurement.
{"series": "Adsorption of compounds of Zn on hydroxylated β-Ga₂O₃(010), with 5.8 terminal OH and 5.8 bridging OH per nm²", "what_changes": "the ligands", "about": "These values are gathered from the members' own records, and the series may have further members that aren't given here. A pair of members is compared in the methods that have both. The methods disagree on it if two put it in opposite orders, each by more than any stated margin, and it's otherwise too close to tell if one is within that margin. Signs are counted likewise. A percentage is null where the mean size is within the margin. Agreement between methods doesn't show that they're right.", "quantities": [{"quantity": "adsorption energy, in eV", "methods_and_checks": ["Plane-wave PAW DFT, with one adsorbate in a periodic slab's cell. A learned potential proposed the poses, r²SCAN+rVV10 relaxed the best, and the other functionals took its lowest structure, which they relaxed again on metals and left as it was elsewhere, so another form may be lower in them. Each value is for the lowest structure found in which the adsorbate stays whole, counted from the clean slab and the free adsorbate, and is negative for binding. A member that reacted in every start, or in effect in its lowest structure, is missing. Reactions weren't searched for and no barrier was calculated, so a member with no remark on a lower product may be only metastable too. Members can also differ in their cell, as each one's coverage shows, and unlike surfaces in their slab's thickness and in how fully they're ended."], "members": [{"member": "ZnCl2", "note": "0.7 per nm²; Zn bonded to the surface's O at 2.00 Å, hydrogen-bonded, with 1 Zn–Cl bond much stretched; counted from a metastable form of the clean slab; its class is unchecked against measurements; its own record has a doubt", "r²SCAN+rVV10": -2.02, "rev-vdW-DF2": -1.57, "RPBE-D3": -1.57, "HSE06-D3": -1.99, "ωB97M-V": -1.94}, {"member": "ZnMe2", "note": "0.7 per nm²; Zn partly bonded to the surface's O at 2.31 Å; counted from a metastable form of the clean slab; the search also met a lower product of a reaction, at -1.43 eV in r²SCAN+rVV10; its class is unchecked against measurements", "r²SCAN+rVV10": -0.8, "rev-vdW-DF2": -0.54, "RPBE-D3": -0.62, "HSE06-D3": -0.74, "ωB97M-V": -0.75}, {"member": "ZnEt2", "note": "0.7 per nm²; Zn partly bonded to the surface's O at 2.40 Å; counted from a metastable form of the clean slab; its class is unchecked against measurements", "r²SCAN+rVV10": -1.01, "rev-vdW-DF2": -0.71, "RPBE-D3": -0.89, "HSE06-D3": -0.92, "ωB97M-V": -1.0}], "agreement": {"margin": 0.05, "all methods": {"on_each_member's_sign": {"agree": 3, "disagree": 0}, "on_each_pair's_order": {"agree": 3, "disagree": 0}}, "rev-vdW-DF2 against r²SCAN+rVV10": {"on_each_member's_sign": {"agree": 3, "disagree": 0}, "on_each_pair's_order": {"agree": 3, "disagree": 0}, "mean_difference": 0.337, "mean_absolute_difference_as_percent_of_the_mean_size": 26.4, "mean_absolute_difference_in_changes_between_members_as_percent_of_their_mean_size": 15.6}, "RPBE-D3 against r²SCAN+rVV10": {"on_each_member's_sign": {"agree": 3, "disagree": 0}, "on_each_pair's_order": {"agree": 3, "disagree": 0}, "mean_difference": 0.25, "mean_absolute_difference_as_percent_of_the_mean_size": 19.6, "mean_absolute_difference_in_changes_between_members_as_percent_of_their_mean_size": 27.0}, "HSE06-D3 against r²SCAN+rVV10": {"on_each_member's_sign": {"agree": 3, "disagree": 0}, "on_each_pair's_order": {"agree": 3, "disagree": 0}, "mean_difference": 0.06, "mean_absolute_difference_as_percent_of_the_mean_size": 4.7, "mean_absolute_difference_in_changes_between_members_as_percent_of_their_mean_size": 4.9}, "ωB97M-V against r²SCAN+rVV10": {"on_each_member's_sign": {"agree": 3, "disagree": 0}, "on_each_pair's_order": {"agree": 3, "disagree": 0}, "mean_difference": 0.0467, "mean_absolute_difference_as_percent_of_the_mean_size": 3.7, "mean_absolute_difference_in_changes_between_members_as_percent_of_their_mean_size": 5.7}}}]}